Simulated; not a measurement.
{"material": "F-43m BeSe(110) on Cmc2₁ Ca₃Ti₂O₇(100)", "family": "junctions of semiconductors and insulators", "design": {"substrate": "Ca3Ti2O7", "film": "BeSe", "fit": 1}, "method": "One abrupt interface between two stoichiometric slabs in vacuum, at 0 K, with the film strained to the substrate. Indices are on the axes of each space group's standard setting. Each crystal was relaxed beforehand in r²SCAN+rVV10 in VASP. The learned potential PET-MAD ranked its faces and endings, and with D3 chose the arrangement, and but for magnetic metals and some other magnets set the film's thinning and inner displacements and each slab's far face, which DFT holds as they are. r²SCAN+rVV10 in our DFT code (PAW, 480 eV, dipole correction) relaxed up to 6 Å on each side of the interface, and the same atoms of each slab alone, for up to three pairs of endings. The values are those of the pair with the highest work of separation less the cost of its two cuts, which is the potential's less what the bare slabs gain in DFT. Band edges are those of the unstrained bulk crystals in HSE06, plus any spin–orbit shift from r²SCAN in VASP, lined up by the atoms' potentials in each slab's middle, and followed to the interface along any field there.", "check_against_measurements": {"summary": "The valence offsets were compared with published measurements on 103 pairs, whatever face was measured, and the conduction offsets on 40, many of them derived from measured gaps. They were 0.91 and 0.93 eV off (root mean square). Half of the valence offsets were within 0.38 eV, but 19 missed by over 1 eV, and the worst by 3.9 eV. Sorted afterwards, those with a face that is said to be made neutral by a partly filled plane, or with a warning of a field, did no better than predicting no change, and those with a gap of over 6 eV were about 1.2 eV off. The work and the dipole are unchecked. About a fifth of the library was added after this comparison: most of its magnets, ordered alloys and semimetals, every crystal of over 24 atoms, and those with Pr, Nd or a noble gas.", "properties": {"valence offset": {"bar": "missed, with a mean error in a change of 0.92 eV, against a bar of 0.35 and 1.76 for predicting no change", "least_change_taken_as_resolved": "0.95 eV"}, "conduction offset": {"bar": "missed, with a mean error in a change of 0.70 eV, against a bar of 0.35 and 1.42 for predicting no change", "least_change_taken_as_resolved": "0.95 eV"}}}, "known_limit": "Our DFT code often warns that a k-mesh, which is shifted off Γ, lacks the crystal's symmetry. For 107 bulk crystals with that warning, the HSE06 gaps were within 0.1 eV of VASP's. Its effect on the slabs is untested.", "warnings": ["Nothing tests how far the two crystals would react in time, or whether this interface could be grown. Other faces, endings or oxygen contents can give very different values."], "substrate": {"formula": "Ca3Ti2O7", "space_group": "Cmc2_1", "lattice_lengths_A": [19.41, 5.4, 5.436], "face": "(100)", "cells_in_the_ending": 1, "outer_planes_before_relaxing": "Ca₂O₂, Ti₂O₂ at 1.8 Å, O₂ at 2.2 Å", "on_the_relaxed_bare_face": "each element's outermost atom lies at a depth of 0.0 Å for O, 0.2 Å for Ca and 1.9 Å for Ti", "hse06_gap_eV": 4.03, "r2scan_rvv10_gap_without_spin_orbit_coupling_eV": 2.87, "spin_orbit_coupling_included": false, "bare_ionisation_energy_eV": 5.39, "bare_electron_affinity_eV": 1.36}, "film": {"formula": "BeSe", "space_group": "F-43m", "lattice_lengths_A": [5.156, 5.156, 5.156], "face": "(110)", "cells_in_the_ending": 1, "outer_planes_before_relaxing": "BeSe, BeSe at 1.8 Å", "on_the_relaxed_bare_face": "each element's outermost atom lies at a depth of 0.0 Å for Se and 0.5 Å for Be", "note": "The lattice lengths are the unstrained crystal's, and the bare levels the strained film's.", "hse06_gap_eV": 3.34, "r2scan_rvv10_gap_without_spin_orbit_coupling_eV": 3.06, "spin_orbit_coupling_included": true, "bare_ionisation_energy_eV": 6.49, "bare_electron_affinity_eV": 3.16}, "fit": "3 cells of BeSe(110) on 2 of Ca₃Ti₂O₇(100), with [001] along [010], in 58.7 Å² and 156 atoms; the film is strained by +4.7% and −0.6% in the plane and −1.1% along its normal", "values": {"valence_offset_eV": 2.14, "conduction_offset_eV": 1.45, "work_of_separation_J_per_m2": 1.0, "shortest_distance_across_A": 1.55, "interface_dipole_eV": 3.24, "alignment": "staggered (type II), with the lower conduction edge in Ca₃Ti₂O₇ and the higher valence edge in BeSe"}, "standard_errors": {}, "definitions": {"valence_offset_eV": "The film's valence edge less the substrate's.", "conduction_offset_eV": "The film's conduction edge less the substrate's.", "work_of_separation_J_per_m2": "The energy to part the interface into two relaxed slabs, with the film still strained.", "shortest_distance_across_A": "The shortest distance between an atom of the substrate and one of the film.", "interface_dipole_eV": "How far joining raises the film's levels against the substrate's, from where a common vacuum level puts them."}, "search": ["the learned potential PET-MAD, with D3's dispersion, relaxed 32 placings, and has a work of separation of 1.13 J/m² for this one", "Ca₃Ti₂O₇ ends, before relaxing and in one cell of its face, in Ca₂O₂, Ti₂O₂ at 1.8 Å, O₂ at 2.2 Å", "BeSe ends, before relaxing and in one cell of its face, in BeSe, BeSe at 1.8 Å"], "other_endings": [], "bonding": "shortest distance across 1.55 Å (Be–O, the film's atom first); contacts within 1.17 times their covalent radii and 0.7 Å of both atoms' shortest: Be–O 3.4 per nm² at 1.55–1.56 Å, Se–Ca 8.5 per nm² at 2.75–3.29 Å, Be–Ca 1.7 per nm² at 3.00 Å", "structure": {"cell_A": [[5.4, 0.0, 0.0], [0.0, 10.871, 0.0], [0.0, 0.0, 50.4]], "symbols": "O O Ca Ca O O Ti Ti O O Ca Ca O O O O Ti Ti O O Ca Ca O O O O Ca Ca O O Ti Ti O O Ca Ca O O O O Ti Ti O O Ca Ca O O O O Ca Ca O O Ti Ti O O Ca Ca O O O O Ti Ti O O Ca Ca O O O O Ca Ca O O Ti Ti O O Ca Ca O O O O Ti Ti O O Ca Ca O O Be Se Be Se Be Se Be Se Be Se Be Se Be Se Be Se Be Se Be Se Be Se Be Se Be Se Be Se Be Se Be Se Be Se Be Se Be Se Be Se Be Se Be Se Be Se Be Se Be Se Be Se Be Se Be Se Be Se Be Se", "substrate_atoms": 96, "positions_from_the_learned_potential_A": [[1.7, 2.78, 7.41], [3.7, 0.07, 7.41], [1.46, 0.46, 7.62], [3.95, 3.18, 7.62], [0.25, 4.52, 9.03], [5.15, 1.8, 9.03], [1.35, 2.98, 9.26], [4.05, 0.26, 9.26], [2.46, 1.29, 9.56], [2.95, 4.01, 9.56], [4.04, 2.73, 11.23], [1.36, 0.01, 11.23], [4.43, 0.29, 11.21], [0.97, 3.01, 11.21], [2.91, 4.06, 12.83], [2.49, 1.34, 12.83], [4.05, 0.23, 13.13], [1.35, 2.95, 13.13], [5.19, 1.77, 13.37], [0.21, 4.49, 13.37], [4.01, 3.12, 14.84], [1.39, 0.41, 14.84], [3.71, 0.1, 15.04], [1.69, 2.82, 15.04], [4.39, 2.82, 17.07], [1.01, 0.1, 17.07], [4.09, 0.41, 17.26], [1.31, 3.12, 17.26], [2.91, 4.49, 18.74], [2.49, 1.77, 18.74], [4.05, 2.95, 18.97], [1.35, 0.23, 18.97], [5.19, 1.34, 19.27], [0.21, 4.06, 19.27], [1.32, 2.74, 20.89], [4.06, 10.86, 20.84], [1.76, 0.3, 20.83], [3.65, 3.09, 20.93], [0.23, 3.99, 22.58], [5.17, 1.36, 22.4], [1.35, 0.26, 22.78], [4.05, 2.94, 22.77], [2.51, 1.77, 23.03], [2.96, 4.46, 23.22], [1.3, 2.99, 24.61], [4.15, 0.26, 24.3], [0.95, 0.16, 24.52], [4.51, 2.48, 24.92], [1.7, 8.22, 7.41], [3.7, 5.5, 7.41], [1.46, 5.89, 7.62], [3.95, 8.62, 7.62], [0.25, 9.96, 9.03], [5.15, 7.24, 9.03], [1.35, 8.41, 9.26], [4.05, 5.7, 9.26], [2.46, 6.73, 9.56], [2.95, 9.45, 9.56], [4.04, 8.17, 11.23], [1.36, 5.44, 11.23], [4.43, 5.73, 11.21], [0.97, 8.44, 11.21], [2.91, 9.5, 12.83], [2.49, 6.78, 12.83], [4.05, 5.66, 13.13], [1.35, 8.38, 13.13], [5.19, 7.2, 13.37], [0.21, 9.92, 13.37], [4.01, 8.56, 14.84], [1.39, 5.84, 14.84], [3.71, 5.54, 15.04], [1.69, 8.26, 15.04], [4.39, 8.26, 17.07], [1.01, 5.54, 17.07], [4.09, 5.84, 17.26], [1.31, 8.56, 17.26], [2.91, 9.92, 18.74], [2.49, 7.2, 18.74], [4.05, 8.38, 18.97], [1.35, 5.66, 18.97], [5.19, 6.78, 19.27], [0.21, 9.5, 19.27], [1.31, 8.12, 20.93], [4.06, 5.49, 20.92], [1.72, 5.74, 20.93], [3.65, 8.35, 20.93], [0.13, 9.5, 22.47], [5.16, 6.8, 22.65], [1.34, 5.63, 23.0], [4.04, 8.38, 22.77], [2.52, 7.2, 23.28], [2.83, 9.85, 22.97], [1.39, 8.77, 24.66], [4.04, 5.9, 24.63], [0.84, 5.4, 24.69], [4.5, 8.68, 24.94], [1.15, 3.79, 42.46], [0.12, 1.98, 42.99], [4.23, 1.98, 41.17], [2.88, 3.79, 41.13], [1.51, 3.79, 39.31], [0.17, 1.98, 39.33], [4.22, 1.98, 37.54], [2.88, 3.79, 37.54], [1.52, 3.79, 35.73], [0.18, 1.98, 35.73], [4.22, 1.98, 33.93], [2.88, 3.79, 33.93], [1.52, 3.79, 32.13], [0.18, 1.98, 32.13], [4.25, 1.95, 30.26], [2.88, 3.77, 30.38], [1.46, 3.73, 28.65], [0.18, 1.97, 28.39], [4.15, 2.2, 26.39], [2.8, 3.87, 26.91], [1.15, 7.41, 42.46], [0.12, 5.6, 42.99], [4.23, 5.6, 41.17], [2.88, 7.41, 41.13], [1.51, 7.42, 39.31], [0.17, 5.6, 39.33], [4.22, 5.6, 37.54], [2.88, 7.42, 37.54], [1.52, 7.42, 35.73], [0.18, 5.61, 35.73], [4.22, 5.6, 33.93], [2.88, 7.42, 33.93], [1.52, 7.42, 32.13], [0.18, 5.61, 32.13], [4.18, 5.6, 30.42], [2.88, 7.44, 30.39], [1.45, 7.47, 28.68], [0.18, 5.61, 28.66], [3.78, 5.61, 27.56], [2.74, 7.35, 26.91], [1.15, 0.16, 42.46], [0.12, 9.22, 42.99], [4.23, 9.23, 41.17], [2.88, 0.17, 41.13], [1.51, 0.17, 39.31], [0.17, 9.23, 39.33], [4.22, 9.23, 37.54], [2.88, 0.17, 37.54], [1.52, 0.17, 35.73], [0.18, 9.23, 35.73], [4.22, 9.23, 33.93], [2.88, 0.17, 33.93], [1.52, 0.17, 32.13], [0.18, 9.23, 32.13], [4.25, 9.26, 30.27], [2.86, 0.17, 30.31], [1.56, 0.16, 28.45], [0.17, 9.22, 28.4], [4.13, 9.01, 26.4], [3.02, 0.14, 26.79]], "relaxed_positions_A": [[1.7, 2.78, 7.41], [3.7, 0.07, 7.41], [1.46, 0.46, 7.62], [3.95, 3.18, 7.62], [0.25, 4.52, 9.03], [5.15, 1.8, 9.03], [1.35, 2.98, 9.26], [4.05, 0.26, 9.26], [2.46, 1.29, 9.56], [2.95, 4.01, 9.56], [4.04, 2.73, 11.23], [1.36, 0.01, 11.23], [4.43, 0.29, 11.21], [0.97, 3.01, 11.21], [2.91, 4.06, 12.83], [2.49, 1.34, 12.83], [4.05, 0.23, 13.13], [1.35, 2.95, 13.13], [5.19, 1.77, 13.37], [0.21, 4.49, 13.37], [4.01, 3.12, 14.84], [1.39, 0.41, 14.84], [3.71, 0.1, 15.04], [1.69, 2.82, 15.04], [4.39, 2.82, 17.07], [1.01, 0.1, 17.07], [4.09, 0.41, 17.26], [1.31, 3.12, 17.26], [2.91, 4.49, 18.74], [2.49, 1.77, 18.74], [4.05, 2.95, 18.97], [1.35, 0.23, 18.97], [5.19, 1.34, 19.27], [0.21, 4.06, 19.27], [1.32, 2.73, 20.89], [4.07, 10.85, 20.85], [1.77, 0.3, 20.83], [3.65, 3.08, 20.93], [0.24, 3.99, 22.56], [5.17, 1.36, 22.4], [1.35, 0.25, 22.78], [4.06, 2.93, 22.76], [2.51, 1.78, 23.02], [2.97, 4.47, 23.21], [1.3, 2.99, 24.61], [4.16, 0.27, 24.31], [0.96, 0.16, 24.52], [4.51, 2.48, 24.92], [1.7, 8.22, 7.41], [3.7, 5.5, 7.41], [1.46, 5.89, 7.62], [3.95, 8.62, 7.62], [0.25, 9.96, 9.03], [5.15, 7.24, 9.03], [1.35, 8.41, 9.26], [4.05, 5.7, 9.26], [2.46, 6.73, 9.56], [2.95, 9.45, 9.56], [4.04, 8.17, 11.23], [1.36, 5.44, 11.23], [4.43, 5.73, 11.21], [0.97, 8.44, 11.21], [2.91, 9.5, 12.83], [2.49, 6.78, 12.83], [4.05, 5.66, 13.13], [1.35, 8.38, 13.13], [5.19, 7.2, 13.37], [0.21, 9.92, 13.37], [4.01, 8.56, 14.84], [1.39, 5.84, 14.84], [3.71, 5.54, 15.04], [1.69, 8.26, 15.04], [4.39, 8.26, 17.07], [1.01, 5.54, 17.07], [4.09, 5.84, 17.26], [1.31, 8.56, 17.26], [2.91, 9.92, 18.74], [2.49, 7.2, 18.74], [4.05, 8.38, 18.97], [1.35, 5.66, 18.97], [5.19, 6.78, 19.27], [0.21, 9.5, 19.27], [1.31, 8.12, 20.93], [4.06, 5.48, 20.93], [1.72, 5.74, 20.93], [3.65, 8.35, 20.93], [0.14, 9.5, 22.46], [5.16, 6.8, 22.65], [1.34, 5.63, 22.99], [4.05, 8.37, 22.77], [2.52, 7.2, 23.27], [2.85, 9.86, 22.97], [1.39, 8.77, 24.66], [4.05, 5.91, 24.63], [0.84, 5.39, 24.68], [4.51, 8.68, 24.94], [1.14, 3.79, 42.5], [0.11, 1.97, 43.03], [4.22, 1.98, 41.21], [2.88, 3.79, 41.17], [1.51, 3.79, 39.35], [0.16, 1.98, 39.37], [4.22, 1.98, 37.58], [2.87, 3.79, 37.58], [1.52, 3.79, 35.77], [0.17, 1.98, 35.77], [4.22, 1.98, 33.97], [2.87, 3.79, 33.97], [1.52, 3.79, 32.17], [0.17, 1.98, 32.17], [4.25, 1.95, 30.3], [2.88, 3.77, 30.41], [1.47, 3.73, 28.67], [0.18, 1.98, 28.42], [4.14, 2.21, 26.4], [2.81, 3.89, 26.91], [1.14, 7.41, 42.5], [0.11, 5.6, 43.03], [4.22, 5.6, 41.21], [2.88, 7.41, 41.17], [1.51, 7.41, 39.35], [0.16, 5.6, 39.37], [4.22, 5.6, 37.58], [2.87, 7.42, 37.58], [1.52, 7.41, 35.77], [0.17, 5.6, 35.77], [4.22, 5.6, 33.97], [2.87, 7.42, 33.97], [1.52, 7.41, 32.17], [0.17, 5.6, 32.17], [4.18, 5.6, 30.46], [2.88, 7.44, 30.42], [1.45, 7.48, 28.7], [0.19, 5.61, 28.69], [3.78, 5.62, 27.61], [2.74, 7.35, 26.92], [1.14, 0.16, 42.5], [0.11, 9.22, 43.03], [4.22, 9.22, 41.21], [2.88, 0.17, 41.17], [1.51, 0.17, 39.35], [0.16, 9.23, 39.37], [4.22, 9.23, 37.58], [2.87, 0.17, 37.58], [1.52, 0.17, 35.77], [0.17, 9.23, 35.77], [4.22, 9.23, 33.97], [2.87, 0.17, 33.97], [1.52, 0.17, 32.17], [0.17, 9.23, 32.17], [4.24, 9.26, 30.31], [2.86, 0.17, 30.35], [1.56, 0.17, 28.48], [0.17, 9.23, 28.44], [4.13, 9.01, 26.42], [3.0, 0.15, 26.8]], "largest_force_eV_per_A": 0.049}, "run_times": ["structure search with the learned potential PET-MAD and D3 (156 atoms): 236 s on 16 vCPUs (Intel Xeon).", "r²SCAN+rVV10 potentials and edges of a bulk crystal in our DFT code, 2 runs (2 to 24 atoms): 5 to 9 s each on 16 vCPUs (AMD EPYC, Intel Xeon).", "HSE06 band edges of a bulk crystal in our DFT code (24 atoms): 19 s on 60 vCPUs (AMD EPYC).", "HSE06 band edges of a bulk crystal in our DFT code (2 atoms): 9 s on 16 vCPUs (AMD EPYC).", "r²SCAN+rVV10 relaxation of a slab in our DFT code, 3 runs (60 to 156 atoms): 20 to 267 s each on 16 vCPUs (AMD EPYC).", "r²SCAN+rVV10 single point of a slab in our DFT code, 3 runs (60 to 156 atoms): 15 to 100 s each on 16 vCPUs (AMD EPYC)."]}